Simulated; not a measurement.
{"formula": "Sr4IrGe", "space_group": "C2/c", "property": "plasma frequency and Fermi velocity", "method": {"name": "r²SCAN", "program": "The DFT code and BoltzTraP2 26.3.1", "known_error": "In our tests on 28 metals, its plasma frequencies missed the measured ones by 13% in the median and were mostly too high, most of all in the magnets Fe and FeSn, at 1.7 and 2.6 times the measured."}, "notes": ["BoltzTraP2 interpolated the bands from 228 irreducible k-points. The sums over the Fermi surface are at 300 K, without spin–orbit coupling. The plasma frequency is Drude's, unscreened. All electrons are taken to have one mean free path λ, which isn't calculated. Correlations that make electrons heavier are left out.", "These are the figures of the magnetic order that is given, and can change much with that order."], "caution": "Some of these results are doubtful; see the notes after them.", "values": {"plasma_frequency_eV": 1.37, "rms_fermi_velocity_1e5_m_per_s": 2.9, "resistivity_times_mean_free_path_1e-16_ohm_m2": 85.8, "lowest_plasma_frequency_eV": 0.81, "highest_plasma_frequency_eV": 1.91, "resistivity_times_mean_free_path_along_best_axis_1e-16_ohm_m2": 51.9, "resistivity_times_mean_free_path_along_worst_axis_1e-16_ohm_m2": 181}, "structure": {"cell": {"a": 9.747, "b": 14.244, "c": 6.842, "beta": 121.89}, "sites": [["Sr", "8f", 0.1203, 0.1724, 0.0835], ["Sr", "8f", 0.2076, 0.4414, 0.2799], ["Ir", "4e", 0, 0.0013, 0.25], ["Ge", "4e", 0, 0.6366, 0.25]], "relaxed_in": "r²SCAN", "starting_structure": "a guess, made by putting other elements into a known structure and scaling its cell"}, "ground_state": {"method": "r²SCAN", "program": "dft", "energy_above_hull_meV_per_atom": 84, "magnetic_order": "antiferromagnetic", "kind_of_order_is_decided_in_this_method": false}, "notes_on_the_results": {"notes": ["The plasma frequency is 1.91 eV at 7° from c, 1.17 at 7° from the normal to the bc plane and 0.81 along b, with a root mean square of 1.37. On their own k-mesh, these sums have 0.29 states per eV and atom at the Fermi level.", "The resistivity times λ is 51.9 × 10⁻¹⁶ Ω m² at 12° from c, 98.3 at 12° from the normal to the bc plane and 181 along b, with a harmonic mean of 85.8.", "In this method it has few carriers, whose number rests on a slight overlap of the bands, so these figures are only rough.", "The remaining notes are on the crystal's structure and ground state.", "Each spin is spread over several atoms or lies between them. The spin density's absolute value adds up to 0.72 μB per formula unit, and the moments within atomic spheres, without their signs, to 0.11. The state that counts as parallel spins has a net moment of 0.54 μB per formula unit. DFT often gives a metal weak moments that the real one lacks, so this one's may not be real.", "The ground state leaves out spin–orbit coupling, which would change its few states at the Fermi level.", "A further run with spin–orbit coupling ended with markedly other moments than the ground state's, which may or may not be the coupling's doing.", "In a separate calculation of its elastic constants, with parallel spins, a strained cell relaxed to 6 meV per atom below this state, so the crystal would distort."]}, "run_times": {"this_property": ["r²SCAN single point with band energies, 5 runs (24 atoms, 120 k-points, spin-polarised): from 2.6 min (bands at 38 k-points) to 9.9 min (bands at 320 k-points) on 16 vCPUs (Intel Xeon), summing to 23 min.", "BoltzTraP2, band interpolation and Boltzmann transport, 3 runs (24 atoms): from 3 s (14 bands, 38 irreducible k-points) to 3 s (16 bands, 228 irreducible k-points) on 4 vCPUs, summing to 9 s.", "Together these used 6.0 vCPU-hours."]}}